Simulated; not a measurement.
{"material": "Immm RbO(011) on I4/mmm Na₂HgO₂(001)", "family": "junctions of semiconductors and insulators", "design": {"substrate": "Na2HgO2", "film": "RbO", "fit": 1}, "method": "One abrupt interface between two stoichiometric slabs in vacuum, at 0 K, with the film strained to the substrate. Indices are on the axes of each space group's standard setting. Each crystal was relaxed beforehand in r²SCAN+rVV10 in VASP. The learned potential PET-MAD ranked its faces and endings, and with D3 chose the arrangement, and but for magnetic metals and some other magnets set the film's thinning and inner displacements and each slab's far face, which DFT holds as they are. r²SCAN+rVV10 in our DFT code (PAW, 480 eV, dipole correction) relaxed up to 6 Å on each side of the interface, and the same atoms of each slab alone, for up to three pairs of endings. The values are those of the pair with the highest work of separation less the cost of its two cuts, which is the potential's less what the bare slabs gain in DFT. Band edges are those of the unstrained bulk crystals in HSE06, plus any spin–orbit shift from r²SCAN in VASP, lined up by the atoms' potentials in each slab's middle, and followed to the interface along any field there.", "check_against_measurements": {"summary": "The valence offsets were compared with published measurements on 103 pairs, whatever face was measured, and the conduction offsets on 40, many of them derived from measured gaps. They were 0.91 and 0.93 eV off (root mean square). Half of the valence offsets were within 0.38 eV, but 19 missed by over 1 eV, and the worst by 3.9 eV. Sorted afterwards, those with a face that is said to be made neutral by a partly filled plane, or with a warning of a field, did no better than predicting no change, and those with a gap of over 6 eV were about 1.2 eV off. The work and the dipole are unchecked. About a fifth of the library was added after this comparison: most of its magnets, ordered alloys and semimetals, every crystal of over 24 atoms, and those with Pr, Nd or a noble gas.", "properties": {"valence offset": {"bar": "missed, with a mean error in a change of 0.92 eV, against a bar of 0.35 and 1.76 for predicting no change", "least_change_taken_as_resolved": "0.95 eV"}, "conduction offset": {"bar": "missed, with a mean error in a change of 0.70 eV, against a bar of 0.35 and 1.42 for predicting no change", "least_change_taken_as_resolved": "0.95 eV"}}}, "known_limit": "Our DFT code often warns that a k-mesh, which is shifted off Γ, lacks the crystal's symmetry. For 107 bulk crystals with that warning, the HSE06 gaps were within 0.1 eV of VASP's. Its effect on the slabs is untested.", "warnings": ["Nothing tests how far the two crystals would react in time, or whether this interface could be grown. Other faces, endings or oxygen contents can give very different values."], "substrate": {"formula": "Na2HgO2", "space_group": "I4/mmm", "lattice_lengths_A": [3.349, 3.349, 13.312], "face": "(001)", "cells_in_the_ending": 1, "outer_planes_before_relaxing": "Na, O at 0.4 Å, Hg at 2.4 Å", "on_the_relaxed_bare_face": "each element's outermost atom lies at a depth of 0.0 Å for Na, 0.3 Å for O and 2.3 Å for Hg", "hse06_gap_eV": 2.79, "r2scan_rvv10_gap_without_spin_orbit_coupling_eV": 1.97, "spin_orbit_coupling_included": true, "bare_ionisation_energy_eV": 4.48, "bare_electron_affinity_eV": 1.69}, "film": {"formula": "RbO", "space_group": "Immm", "lattice_lengths_A": [4.14, 5.951, 7.025], "face": "(011)", "cells_in_the_ending": 1, "outer_planes_before_relaxing": "Rb, O at 0.5 Å, O at 1.7 Å, Rb at 2.2 Å", "on_the_relaxed_bare_face": "each element's outermost atom lies at a depth of 0.0 Å for Rb and 0.7 Å for O", "note": "The lattice lengths are the unstrained crystal's, and the bare levels the strained film's.", "hse06_gap_eV": 3.5, "r2scan_rvv10_gap_without_spin_orbit_coupling_eV": 2.21, "spin_orbit_coupling_included": true, "bare_ionisation_energy_eV": 2.44, "bare_electron_affinity_eV": -1.06}, "fit": "5 cells of RbO(011) on 8 of Na₂HgO₂(001), with [31-1] along [2-10], in 89.7 Å² and 200 atoms; the film is strained by −1.5% and −4.4% in the plane and +3.3% along its normal", "values": {"valence_offset_eV": 1.73, "conduction_offset_eV": 2.44, "work_of_separation_J_per_m2": 0.24, "shortest_distance_across_A": 2.95, "interface_dipole_eV": -0.31, "alignment": "staggered (type II), with the lower conduction edge in Na₂HgO₂ and the higher valence edge in RbO"}, "standard_errors": {}, "definitions": {"valence_offset_eV": "The film's valence edge less the substrate's.", "conduction_offset_eV": "The film's conduction edge less the substrate's.", "work_of_separation_J_per_m2": "The energy to part the interface into two relaxed slabs, with the film still strained.", "shortest_distance_across_A": "The shortest distance between an atom of the substrate and one of the film.", "interface_dipole_eV": "How far joining raises the film's levels against the substrate's, from where a common vacuum level puts them."}, "search": ["the learned potential PET-MAD, with D3's dispersion, relaxed 32 placings, and has a work of separation of 0.47 J/m² for this one", "Na₂HgO₂ ends, before relaxing and in one cell of its face, in Na, O at 0.4 Å, Hg at 2.4 Å", "RbO ends, before relaxing and in one cell of its face, in Rb, O at 0.5 Å, O at 1.7 Å, Rb at 2.2 Å"], "other_endings": [], "bonding": "shortest distance across 2.95 Å (Rb–Na, the film's atom first); contacts within 1.17 times their covalent radii and 0.7 Å of both atoms' shortest: Rb–Na 11.1 per nm² at 2.95–3.58 Å, Rb–O 5.6 per nm² at 2.96–3.20 Å", "structure": {"cell_A": [[3.349, 6.698, 0.0], [-10.047, 6.698, 0.0], [0.0, 0.0, 50.4]], "symbols": "Na O Hg O Na Na O Hg O Na Na O Hg O Na Na O Hg O Na Na O Hg O Na Na O Hg O Na Na O Hg O Na Na O Hg O Na Na O Hg O Na Na O Hg O Na Na O Hg O Na Na O Hg O Na Na O Hg O Na Na O Hg O Na Na O Hg O Na Na O Hg O Na Na O Hg O Na Na O Hg O Na Na O Hg O Na Na O Hg O Na Na O Hg O Na Na O Hg O Na Na O Hg O Na Na O Hg O Na Rb O O Rb Rb O O Rb Rb O O Rb Rb O O Rb Rb O O Rb Rb O O Rb Rb O O Rb Rb O O Rb Rb O O Rb Rb O O Rb Rb O O Rb Rb O O Rb Rb O O Rb Rb O O Rb Rb O O Rb Rb O O Rb Rb O O Rb Rb O O Rb Rb O O Rb Rb O O Rb", "substrate_atoms": 120, "positions_from_the_learned_potential_A": [[-5.02, 8.37, 6.74], [-3.34, 10.05, 7.06], [-6.69, 6.7, 9.06], [-6.7, 6.7, 11.04], [-5.02, 8.37, 11.4], [-6.7, 6.7, 13.33], [-5.02, 8.37, 13.7], [-5.02, 8.37, 15.69], [-5.02, 8.37, 17.69], [-6.7, 6.7, 18.06], [-5.03, 8.38, 19.98], [-3.35, 10.05, 20.36], [-6.68, 6.72, 22.38], [-6.67, 6.72, 24.39], [-4.92, 8.43, 24.64], [-5.02, 11.72, 6.74], [-6.69, 6.7, 7.06], [-6.69, 10.05, 9.06], [-6.7, 10.05, 11.04], [-5.02, 11.72, 11.4], [-6.7, 10.05, 13.33], [-5.02, 11.72, 13.7], [-5.02, 11.72, 15.69], [-5.02, 11.72, 17.69], [-6.7, 10.05, 18.06], [-5.03, 11.73, 19.99], [-6.7, 6.7, 20.4], [-6.7, 10.03, 22.38], [-6.72, 9.99, 24.39], [-5.05, 11.73, 24.63], [-1.67, 5.02, 6.74], [0.01, 6.7, 7.06], [-3.34, 3.35, 9.06], [-3.35, 3.35, 11.04], [-1.67, 5.02, 11.4], [-3.35, 3.35, 13.33], [-1.67, 5.02, 13.7], [-1.67, 5.02, 15.69], [-1.67, 5.02, 17.69], [-3.35, 3.35, 18.06], [-1.67, 5.03, 19.95], [0.0, 6.7, 20.32], [-3.32, 3.37, 22.28], [-3.31, 3.39, 24.28], [-1.69, 5.06, 24.44], [-1.67, 8.37, 6.74], [-3.34, 3.35, 7.06], [-3.34, 6.7, 9.06], [-3.35, 6.7, 11.04], [-1.67, 8.37, 11.4], [-3.35, 6.7, 13.33], [-1.67, 8.37, 13.7], [-1.67, 8.37, 15.69], [-1.67, 8.37, 17.69], [-3.35, 6.7, 18.06], [-1.67, 8.38, 19.95], [-3.35, 3.35, 20.31], [-3.32, 6.76, 22.3], [-3.28, 6.8, 24.3], [-1.6, 8.48, 24.41], [-5.02, 5.02, 6.74], [-3.34, 6.7, 7.06], [-3.34, 10.05, 9.06], [-3.35, 10.05, 11.04], [-5.02, 5.02, 11.4], [-3.35, 10.05, 13.33], [-5.02, 5.02, 13.7], [-5.02, 5.02, 15.69], [-5.02, 5.02, 17.69], [-3.35, 10.05, 18.06], [-5.03, 5.04, 19.96], [-3.35, 6.71, 20.33], [-3.33, 10.11, 22.34], [-3.29, 10.15, 24.34], [-4.89, 5.11, 24.5], [-8.37, 8.37, 6.74], [-6.69, 10.05, 7.06], [-10.04, 6.7, 9.06], [3.35, 6.7, 11.04], [-8.37, 8.37, 11.4], [-10.05, 6.7, 13.33], [-8.37, 8.37, 13.7], [-8.37, 8.37, 15.69], [-8.37, 8.37, 17.69], [-10.05, 6.7, 18.06], [-8.37, 8.37, 19.99], [-6.7, 10.05, 20.4], [3.32, 6.65, 22.35], [3.27, 6.61, 24.36], [-8.47, 8.29, 24.58], [1.68, 5.02, 6.74], [-10.04, 6.7, 7.06], [0.01, 3.35, 9.06], [-0.0, 3.35, 11.04], [1.67, 5.02, 11.4], [0.0, 3.35, 13.33], [1.67, 5.02, 13.7], [1.67, 5.02, 15.69], [1.67, 5.02, 17.69], [0.0, 3.35, 18.06], [1.68, 5.01, 19.97], [3.35, 6.7, 20.38], [-0.03, 3.3, 22.32], [-0.09, 3.26, 24.33], [1.56, 4.88, 24.6], [-1.67, 1.67, 6.74], [0.01, 3.35, 7.06], [0.01, 6.7, 9.06], [-0.0, 6.7, 11.04], [-1.67, 1.67, 11.4], [0.0, 6.7, 13.33], [-1.67, 1.67, 13.7], [-1.67, 1.67, 15.69], [-1.67, 1.67, 17.69], [0.0, 6.7, 18.06], [-1.67, 1.67, 19.95], [0.0, 3.35, 20.35], [-0.0, 6.67, 22.29], [-0.03, 6.66, 24.29], [-1.77, 1.59, 24.55], [2.22, 6.19, 43.66], [-0.41, 5.8, 43.0], [-6.79, 10.99, 41.9], [0.64, 3.9, 41.28], [-6.8, 10.99, 38.94], [0.62, 3.88, 38.34], [-6.38, 13.13, 37.19], [1.04, 6.02, 36.59], [-6.42, 13.11, 34.25], [1.0, 6.0, 33.65], [0.03, 5.87, 32.5], [-7.96, 10.84, 31.87], [0.03, 5.78, 29.49], [-7.93, 10.75, 28.94], [1.11, 3.89, 27.85], [2.54, 6.21, 27.14], [-2.47, 7.53, 43.66], [-5.1, 7.14, 43.0], [-1.43, 5.63, 41.9], [-4.05, 5.24, 41.28], [-1.44, 5.63, 38.94], [-4.07, 5.22, 38.34], [-1.02, 7.77, 37.19], [-3.65, 7.36, 36.59], [-1.06, 7.75, 34.25], [-3.69, 7.34, 33.65], [-4.66, 7.21, 32.5], [-2.59, 5.47, 31.86], [-4.68, 7.06, 29.54], [-2.59, 5.35, 28.93], [-3.62, 5.18, 27.87], [-2.27, 7.41, 27.09], [-7.16, 8.87, 43.66], [0.26, 1.78, 43.0], [-6.12, 6.97, 41.9], [-8.74, 6.58, 41.28], [-6.13, 6.97, 38.94], [-8.75, 6.56, 38.34], [-5.71, 9.11, 37.19], [-8.34, 8.7, 36.59], [-5.75, 9.09, 34.25], [-8.37, 8.68, 33.65], [0.7, 1.85, 32.5], [-7.29, 6.81, 31.87], [0.71, 1.77, 29.52], [-7.27, 6.69, 28.95], [-8.3, 6.53, 27.9], [-6.9, 8.85, 27.12], [-1.8, 3.51, 43.66], [-4.43, 3.12, 43.0], [-0.76, 1.61, 41.9], [-0.03, 7.92, 41.28], [-0.77, 1.61, 38.94], [-0.05, 7.9, 38.34], [-0.35, 3.75, 37.19], [-2.98, 3.34, 36.59], [-0.39, 3.73, 34.25], [-3.02, 3.33, 33.65], [-3.99, 3.19, 32.5], [-1.93, 1.46, 31.86], [-4.01, 3.06, 29.5], [-1.9, 1.39, 28.93], [0.45, 7.9, 27.84], [-1.54, 3.48, 27.09], [-6.49, 4.85, 43.66], [-5.77, 11.16, 43.0], [-2.1, 9.65, 41.9], [-4.72, 9.26, 41.28], [-2.11, 9.65, 38.94], [-4.74, 9.24, 38.34], [-5.04, 5.09, 37.19], [-4.32, 11.37, 36.59], [-5.08, 5.07, 34.25], [-4.36, 11.36, 33.65], [-5.33, 11.23, 32.5], [-3.26, 9.48, 31.87], [-5.33, 11.1, 29.55], [-3.26, 9.35, 28.92], [-4.32, 9.18, 27.88], [-6.29, 4.76, 27.1]], "relaxed_positions_A": [[-5.02, 8.37, 6.74], [-3.34, 10.05, 7.06], [-6.69, 6.7, 9.06], [-6.7, 6.7, 11.04], [-5.02, 8.37, 11.4], [-6.7, 6.7, 13.33], [-5.02, 8.37, 13.7], [-5.02, 8.37, 15.69], [-5.02, 8.37, 17.69], [-6.7, 6.7, 18.06], [-5.03, 8.38, 20.0], [-3.35, 10.05, 20.38], [-6.67, 6.72, 22.4], [-6.66, 6.73, 24.39], [-4.89, 8.46, 24.79], [-5.02, 11.72, 6.74], [-6.69, 6.7, 7.06], [-6.69, 10.05, 9.06], [-6.7, 10.05, 11.04], [-5.02, 11.72, 11.4], [-6.7, 10.05, 13.33], [-5.02, 11.72, 13.7], [-5.02, 11.72, 15.69], [-5.02, 11.72, 17.69], [-6.7, 10.05, 18.06], [-5.03, 11.73, 20.01], [-6.7, 6.7, 20.42], [-6.7, 10.03, 22.41], [-6.71, 10.0, 24.4], [-5.04, 11.76, 24.77], [-1.67, 5.02, 6.74], [0.01, 6.7, 7.06], [-3.34, 3.35, 9.06], [-3.35, 3.35, 11.04], [-1.67, 5.02, 11.4], [-3.35, 3.35, 13.33], [-1.67, 5.02, 13.7], [-1.67, 5.02, 15.69], [-1.67, 5.02, 17.69], [-3.35, 3.35, 18.06], [-1.67, 5.03, 19.97], [0.0, 6.7, 20.33], [-3.32, 3.37, 22.28], [-3.3, 3.39, 24.26], [-1.69, 5.07, 24.53], [-1.67, 8.37, 6.74], [-3.34, 3.35, 7.06], [-3.34, 6.7, 9.06], [-3.35, 6.7, 11.04], [-1.67, 8.37, 11.4], [-3.35, 6.7, 13.33], [-1.67, 8.37, 13.7], [-1.67, 8.37, 15.69], [-1.67, 8.37, 17.69], [-3.35, 6.7, 18.06], [-1.68, 8.38, 19.98], [-3.35, 3.35, 20.32], [-3.33, 6.77, 22.31], [-3.27, 6.81, 24.29], [-1.59, 8.48, 24.49], [-5.02, 5.02, 6.74], [-3.34, 6.7, 7.06], [-3.34, 10.05, 9.06], [-3.35, 10.05, 11.04], [-5.02, 5.02, 11.4], [-3.35, 10.05, 13.33], [-5.02, 5.02, 13.7], [-5.02, 5.02, 15.69], [-5.02, 5.02, 17.69], [-3.35, 10.05, 18.06], [-5.03, 5.04, 19.99], [-3.35, 6.7, 20.34], [-3.33, 10.12, 22.35], [-3.28, 10.16, 24.34], [-4.87, 5.12, 24.6], [-8.37, 8.37, 6.74], [-6.69, 10.05, 7.06], [-10.04, 6.7, 9.06], [3.35, 6.7, 11.04], [-8.37, 8.37, 11.4], [-10.05, 6.7, 13.33], [-8.37, 8.37, 13.7], [-8.37, 8.37, 15.69], [-8.37, 8.37, 17.69], [-10.05, 6.7, 18.06], [-8.37, 8.37, 20.02], [-6.7, 10.05, 20.43], [3.31, 6.65, 22.37], [3.28, 6.62, 24.36], [-8.47, 8.29, 24.68], [1.68, 5.02, 6.74], [-10.04, 6.7, 7.06], [0.01, 3.35, 9.06], [-0.0, 3.35, 11.04], [1.67, 5.02, 11.4], [0.0, 3.35, 13.33], [1.67, 5.02, 13.7], [1.67, 5.02, 15.69], [1.67, 5.02, 17.69], [0.0, 3.35, 18.06], [1.68, 5.01, 19.99], [3.35, 6.7, 20.39], [-0.03, 3.3, 22.34], [-0.09, 3.26, 24.32], [1.55, 4.85, 24.74], [-1.67, 1.67, 6.74], [0.01, 3.35, 7.06], [0.01, 6.7, 9.06], [-0.0, 6.7, 11.04], [-1.67, 1.67, 11.4], [0.0, 6.7, 13.33], [-1.67, 1.67, 13.7], [-1.67, 1.67, 15.69], [-1.67, 1.67, 17.69], [0.0, 6.7, 18.06], [-1.67, 1.67, 19.98], [0.0, 3.35, 20.36], [0.0, 6.67, 22.3], [-0.03, 6.66, 24.28], [-1.77, 1.59, 24.67], [2.23, 6.14, 43.61], [-0.4, 5.75, 42.95], [-6.78, 10.93, 41.85], [0.65, 3.85, 41.23], [-6.78, 10.94, 38.9], [0.63, 3.83, 38.29], [-6.36, 13.08, 37.15], [1.05, 5.96, 36.54], [-6.4, 13.06, 34.21], [1.02, 5.95, 33.6], [0.04, 5.82, 32.46], [-7.95, 10.79, 31.85], [0.02, 5.79, 29.51], [-7.94, 10.77, 28.87], [1.09, 3.91, 27.78], [2.53, 6.23, 27.2], [-2.46, 7.48, 43.61], [-5.09, 7.09, 42.95], [-1.42, 5.57, 41.85], [-4.04, 5.19, 41.23], [-1.43, 5.58, 38.9], [-4.05, 5.17, 38.29], [-1.01, 7.72, 37.15], [-3.64, 7.3, 36.54], [-1.05, 7.7, 34.21], [-3.67, 7.29, 33.6], [-4.64, 7.16, 32.46], [-2.58, 5.42, 31.84], [-4.69, 7.07, 29.55], [-2.6, 5.35, 28.89], [-3.66, 5.18, 27.84], [-2.25, 7.42, 27.17], [-7.15, 8.82, 43.61], [0.27, 1.73, 42.95], [-6.11, 6.91, 41.85], [-8.73, 6.53, 41.23], [-6.11, 6.92, 38.9], [-8.74, 6.51, 38.29], [-5.7, 9.06, 37.15], [-8.33, 8.64, 36.54], [-5.73, 9.04, 34.21], [-8.36, 8.63, 33.6], [0.71, 1.8, 32.46], [-7.28, 6.76, 31.85], [0.7, 1.78, 29.53], [-7.28, 6.7, 28.9], [-8.33, 6.54, 27.85], [-6.9, 8.85, 27.19], [-1.79, 3.46, 43.61], [-4.42, 3.07, 42.95], [-0.75, 1.56, 41.85], [-0.02, 7.87, 41.23], [-0.76, 1.56, 38.9], [-0.04, 7.85, 38.29], [-0.34, 3.7, 37.15], [-2.97, 3.28, 36.54], [-0.38, 3.68, 34.21], [-3.0, 3.27, 33.6], [-3.97, 3.14, 32.46], [-1.92, 1.41, 31.84], [-4.02, 3.06, 29.52], [-1.91, 1.4, 28.88], [0.43, 7.91, 27.78], [-1.54, 3.49, 27.16], [-6.48, 4.8, 43.61], [-5.76, 11.11, 42.95], [-2.09, 9.59, 41.85], [-4.71, 9.21, 41.23], [-2.1, 9.6, 38.9], [-4.72, 9.19, 38.29], [-5.03, 5.04, 37.15], [-4.31, 11.32, 36.54], [-5.06, 5.02, 34.21], [-4.34, 11.31, 33.6], [-5.31, 11.18, 32.46], [-3.26, 9.44, 31.85], [-5.34, 11.1, 29.55], [-3.27, 9.34, 28.85], [-4.34, 9.18, 27.82], [-6.27, 4.77, 27.18]], "largest_force_eV_per_A": 0.03}, "run_times": ["structure search with the learned potential PET-MAD and D3 (200 atoms): 350 s on 16 vCPUs (AMD EPYC).", "r²SCAN+rVV10 potentials and edges of a bulk crystal in our DFT code, 2 runs (4 to 5 atoms): 4 to 5 s each on 16 vCPUs (AMD EPYC).", "HSE06 band edges of a bulk crystal in our DFT code, 2 runs (4 to 5 atoms): 6 to 7 s each on 16 vCPUs (AMD EPYC).", "r²SCAN+rVV10 relaxation of a slab in our DFT code, 3 runs (80 to 200 atoms): 68 to 611 s each on 16 vCPUs (Intel Xeon).", "r²SCAN+rVV10 single point of a slab in our DFT code, 3 runs (80 to 200 atoms): 53 to 608 s each on 16 vCPUs (AMD EPYC, Intel Xeon)."]}